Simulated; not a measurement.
{"material": "amorphous Si₇₄Al₂₆ oxide", "family": "silicate, aluminate and oxynitride glasses", "design": {"Al": 26, "Mg": 0, "Sr": 0, "La": 0, "Y": 0, "Sc": 0, "Ta": 0, "Ti": 0, "nitrogen": 0}, "nominal_atomic_percent": {"Si": 25.78, "Al": 9.06, "O": 65.16}, "method": "One small cell of this glass, which a learned potential quenched from the melt. r²SCAN in the DFT code relaxed the atoms without spin, in a cell whose volume the potential had set, and HSE06 was run on the result. A gap lies between a cell's highest filled and lowest empty levels at Γ, so tail and defect states count. The formation energy is from the elements' crystals and O₂ and N₂ molecules, with no correction. The quench is many orders of magnitude faster than any real melt's, and the glass has no hydrogen or pores, so a deposited film may be denser or lighter. This composition may crystallise or unmix when it is really melted.", "check_against_measurements": "None of these values has been checked against measurements.", "atoms_in_the_cell": {"Al": 8, "O": 54, "Si": 21}, "shows_crystalline_order": false, "formation_energy_ev_per_atom": -2.898, "r2scan_gap_ev": 3.762, "hse06_gap_ev": 4.837, "relaxation": {"converged": true, "steps": 6, "energy_change_ev": -0.143, "largest_force_left_ev_per_angstrom": 0.044}, "structure_from_the_learned_potential": {"cubic_cell_side_angstrom": 10.628, "positions_angstrom": {"Al": [[7.747, 4.399, 10.512], [6.753, 2.468, 3.463], [7.057, 9.749, 0.433], [3.467, 4.024, 0.04], [9.022, 1.912, 10.626], [7.122, 9.8, 3.612], [2.03, 3.717, 8.547], [9.14, 10.427, 8.941]], "O": [[1.723, 3.711, 10.402], [9.312, 5.985, 8.123], [5.847, 2.984, 7.599], [10.011, 0.998, 4.108], [8.456, 8.94, 4.31], [5.141, 5.067, 6.358], [5.587, 2.246, 2.146], [3.724, 4.253, 8.845], [8.118, 9.716, 7.799], [7.344, 2.618, 0.133], [7.23, 7.266, 7.393], [0.728, 7.611, 8.531], [1.495, 9.371, 2.537], [6.793, 9.249, 2.032], [1.056, 4.973, 7.993], [5.967, 10.022, 4.888], [1.751, 0.2, 4.766], [4.839, 2.833, 10.317], [0.204, 1.333, 6.5], [7.467, 5.515, 1.113], [1.159, 2.817, 4.375], [0.979, 5.457, 4.181], [6.468, 4.734, 9.364], [9.247, 6.784, 5.547], [3.003, 4.086, 3.05], [0.549, 4.198, 1.996], [2.799, 9.111, 9.101], [3.799, 9.52, 6.604], [3.823, 5.375, 0.962], [1.52, 8.088, 4.793], [9.74, 1.843, 1.575], [7.705, 3.851, 3.045], [6.246, 2.894, 5.062], [7.808, 6.47, 3.498], [2.879, 6.049, 5.769], [7.72, 0.913, 3.204], [3.675, 9.343, 3.989], [10.134, 7.571, 2.792], [4.014, 7.109, 7.809], [0.251, 5.848, 10.358], [3.12, 6.645, 3.211], [5.49, 5.335, 2.988], [9.634, 9.977, 2.056], [7.677, 4.774, 6.462], [7.439, 8.438, 9.93], [9.508, 3.753, 10.479], [5.524, 9.106, 8.422], [0.58, 8.747, 0.274], [5.038, 7.562, 5.42], [9.745, 1.567, 8.897], [8.465, 0.173, 10.481], [1.81, 2.019, 8.385], [5.844, 0.403, 0.136], [0.403, 10.197, 8.659]], "Si": [[2.087, 6.592, 4.49], [8.363, 6.225, 6.812], [0.676, 1.375, 4.942], [2.083, 9.431, 4.029], [1.209, 8.87, 9.393], [5.91, 1.897, 0.632], [1.387, 4.092, 3.4], [6.294, 3.916, 6.276], [7.123, 5.296, 2.658], [0.308, 4.379, 0.421], [0.502, 1.192, 8.057], [9.312, 0.8, 2.695], [0.112, 8.822, 1.889], [0.175, 6.095, 8.715], [5.323, 3.743, 8.896], [7.077, 8.583, 8.36], [4.325, 6.439, 6.353], [4.682, 9.161, 5.244], [4.011, 8.734, 8.03], [3.932, 5.38, 2.573], [8.958, 7.455, 4.036]]}}, "structure_relaxed_by_dft": {"cubic_cell_side_angstrom": 10.628, "positions_angstrom": {"Al": [[7.71, 4.401, 10.532], [6.764, 2.487, 3.472], [7.027, 9.714, 0.456], [3.473, 4.038, 0.09], [8.995, 1.903, 10.623], [7.124, 9.802, 3.618], [2.033, 3.721, 8.573], [9.092, 10.425, 8.937]], "O": [[1.725, 3.734, 10.422], [9.314, 5.994, 8.109], [5.834, 2.963, 7.606], [10.031, 0.99, 4.082], [8.472, 8.964, 4.323], [5.146, 5.069, 6.399], [5.593, 2.259, 2.165], [3.724, 4.241, 8.875], [8.128, 9.67, 7.779], [7.328, 2.619, 0.14], [7.212, 7.25, 7.39], [0.733, 7.61, 8.531], [1.493, 9.392, 2.539], [6.781, 9.228, 2.056], [1.059, 4.968, 8.001], [5.979, 10.021, 4.911], [1.766, 0.18, 4.771], [4.832, 2.831, 10.345], [0.235, 1.349, 6.478], [7.456, 5.533, 1.119], [1.194, 2.796, 4.334], [1.016, 5.433, 4.182], [6.446, 4.736, 9.371], [9.232, 6.789, 5.54], [2.998, 4.086, 2.956], [0.515, 4.217, 2.001], [2.799, 9.127, 9.09], [3.787, 9.501, 6.583], [3.89, 5.408, 0.954], [1.555, 8.073, 4.777], [9.735, 1.851, 1.559], [7.731, 3.86, 3.066], [6.229, 2.899, 5.072], [7.778, 6.512, 3.496], [2.888, 6.025, 5.785], [7.725, 0.923, 3.183], [3.705, 9.35, 3.957], [10.14, 7.584, 2.796], [4.009, 7.121, 7.811], [0.221, 5.851, 10.355], [3.156, 6.636, 3.228], [5.502, 5.299, 3.022], [9.626, 9.982, 2.038], [7.677, 4.762, 6.463], [7.412, 8.427, 9.93], [9.5, 3.747, 10.463], [5.524, 9.122, 8.402], [0.582, 8.753, 0.272], [5.033, 7.562, 5.414], [9.717, 1.561, 8.855], [8.445, 0.174, 10.48], [1.795, 2.025, 8.397], [5.839, 0.39, 0.151], [0.389, 10.204, 8.665]], "Si": [[2.116, 6.58, 4.493], [8.348, 6.225, 6.798], [0.691, 1.361, 4.912], [2.115, 9.418, 4.022], [1.216, 8.876, 9.394], [5.907, 1.875, 0.656], [1.408, 4.086, 3.376], [6.288, 3.909, 6.288], [7.135, 5.299, 2.671], [0.283, 4.39, 0.429], [0.487, 1.204, 8.048], [9.307, 0.805, 2.677], [0.113, 8.838, 1.903], [0.17, 6.1, 8.714], [5.322, 3.724, 8.911], [7.07, 8.565, 8.361], [4.337, 6.447, 6.361], [4.693, 9.161, 5.228], [4.012, 8.742, 8.014], [3.967, 5.395, 2.565], [8.946, 7.48, 4.032]]}}, "run_times": ["a learned potential's quench at 7 K/ps in LAMMPS, 4 melts to a run, 4 runs (399 atoms): 3,717 to 4,212 s each on 4 vCPUs (AMD EPYC).", "a learned potential's quench of 6 small cells in LAMMPS (83 atoms): 303 s on 4 vCPUs (AMD EPYC).", "r²SCAN relaxation, 6 runs (78 to 83 atoms): 21 to 56 s each on 16 vCPUs (AMD EPYC, Intel Xeon).", "r²SCAN single point, 6 runs (78 to 83 atoms): 6 to 12 s each on 16 vCPUs (AMD EPYC, Intel Xeon).", "HSE06 single point, 6 runs (78 to 83 atoms): 12 to 33 s each on 16 vCPUs (AMD EPYC, Intel Xeon)."]}